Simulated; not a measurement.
{"formula": "Ba3LaPt2O9", "space_group": "C2/c", "property": "orbital make-up of the electronic states", "method": {"name": "r²SCAN, with Löwdin's projections of the states", "program": "our DFT code", "known_error": "In our tests on 61 crystals, our DFT code and VASP agreed within 0.05 eV on a centre and 1 point on a share nine times in ten, but another choice of orbitals often changes a share by 10 to 60% of itself, and typically moves a centre by 0.1 eV, or by 0.3 for an early metal's d and 0.7 for a metal's p."}, "notes": ["Our DFT code projects the states on free atoms' orbitals, made orthogonal by Löwdin's method, and our own script averages over energy, so counts and shares are approximate.", "A shell's centre is the mean energy of the middle 80% of its filled states, over all its element's atoms, and its marks are the means around their 10% and 90% points. Its count includes its share of the bonds, so a formally empty shell has one too.", "What a shell has below the lowest energy that is counted, as in the 2s bands of N, O and F, is left out, so its count can be short.", "Energies are from the Fermi level, and states are counted down to −12 eV, or −17 for Ba 5p. A shell may have gaps between its marks, so its centre is a mean and needn't be a level. Weight in a distant band can pull a mark far out, and the centre too.", "Densities of states are of both spins, and are converged to about 5%, except beside narrow peaks and in dips. Those at the Fermi level are averaged over about 0.1 eV, so beside a steep edge they take in its tail.", "The rest of the states lies in shells that aren't named, such as most elements' outer s, or in no orbital, as between the atoms. Most metals' empty p shells aren't projected on, so their neighbours' counts and shares take in part of that weight.", "The empty d shell of Ba is projected on for the shares, and not for the counts.", "The d shells of Ba and La are wide enough to take in part of the neighbours' states, so their weight in the filled states and at the Fermi level can be too high.", "The f shell of La is empty in the free atom, so its count is mixed in from other states, and its weight in the filled states and at the Fermi level depends much on the projection.", "These states are calculated without spin–orbit coupling, which would split Ba 5p and Pt 5d.", "The remaining notes are on the crystal's structure and ground state.", "Without a U, r²SCAN can turn an insulating oxide or halide with moments into a metal.", "r²SCAN can give a metal moments that are too large, or that the real one lacks, and can choose the wrong order."], "caution": "The crystal's structure or ground state is in some doubt; see the notes after the results.", "values": {"filled_shells": {"Ba 5p": {"electrons_per_atom": 5.9, "centre_eV": -11.69, "lower_mark_eV": -11.9, "upper_mark_eV": -11.1}, "La 5d": {"electrons_per_atom": 1.4, "centre_eV": -3.14, "lower_mark_eV": -7.2, "upper_mark_eV": -0.9}, "La 4f": {"electrons_per_atom": 0.3, "centre_eV": -2.04, "lower_mark_eV": -4.7, "upper_mark_eV": -0.4}, "Pt 5d": {"electrons_per_atom": 7.5, "centre_eV": -4.02, "lower_mark_eV": -6.3, "upper_mark_eV": -0.3}, "O 2p": {"electrons_per_atom": 5.0, "centre_eV": -2.75, "lower_mark_eV": -5.8, "upper_mark_eV": -0.8}}, "states_at_the_fermi_level_per_eV_per_atom": 0.4, "mean_states_per_eV_per_atom_in_ranges_from_the_fermi_level": {"−1.5 to 0 eV": 0.67, "−0.3 to 0 eV": 0.82, "0 to 0.3 eV": 0.22, "0 to 1.5 eV": 0.044}, "shares_at_the_fermi_level_percent": {"O 2p": 52, "Pt 5d": 40, "Ba 5d": 3, "La 5d": 1, "La 4f": 1, "the rest": 3}, "states_at_the_fermi_level_per_eV_per_atom_of_its_element": {"Ba 5d": 0.068, "La 5d": 0.039, "La 4f": 0.035, "Pt 5d": 1.22, "O 2p": 0.35}}, "structure": {"cell": {"a": 5.999, "b": 10.293, "c": 15.336, "beta": 93.41}, "sites": [["Ba", "4e", 0, 0.0101, 0.25], ["Ba", "8f", 0.0137, 0.3343, 0.5957], ["La", "4a", 0, 0, 0], ["Pt", "8f", 0.0266, 0.3357, 0.1618], ["O", "4e", 0, 0.4858, 0.25], ["O", "8f", 0.0496, 0.177, 0.0919], ["O", "8f", 0.1802, 0.4091, 0.4299], ["O", "8f", 0.2183, 0.2634, 0.2656], ["O", "8f", 0.2176, 0.0895, 0.8948]], "relaxed_in": "r²SCAN", "starting_structure": "a guess, made by putting other elements into another crystal's structure, and relaxing or resizing it with learned potentials"}, "ground_state": {"method": "r²SCAN", "program": "our DFT code", "energy_above_hull_meV_per_atom": 1, "magnetic_order": "ferromagnetic", "kind_of_order_is_decided_in_this_method": false}, "notes_on_the_results": {"notes": ["Within 1.5 eV of the Fermi level the density of states, per eV and atom and averaged over about 0.1 eV, is highest (1.15) at the lower end of that range. Within 1.5 eV of the Fermi level it is lowest (0.000) at the upper end of that range.", "The remaining notes are on the crystal's structure and ground state.", "The magnetic order is undecided, since a rougher run with opposed spins, which are slight within the atomic spheres, ended near or below parallel spins and wasn't followed up.", "The ground state's Fermi level lies about 0.2 eV below a gap of about 2.5 eV, with 2 holes between them for every 30 atoms.", "Spin–orbit coupling takes the ground state's largest spin moment from 0.17 to 0.11 μB."]}, "run_times": {"this_property": ["Our DFT code, r²SCAN single point with density of states, 2 runs (30 atoms, 147 k-points, 845-point k-mesh for the density of states, spin-polarised): 26 to 28 min each on 16 vCPUs (AMD EPYC).", "Of these, the runs added for the analysis of the shells (methods run: r²SCAN) used 7.5 vCPU-hours.", "Of these, the runs added for the analysis of the Fermi level (methods run: r²SCAN) used 7.0 vCPU-hours.", "A calculation may also rest on runs that weren't added for it."]}}